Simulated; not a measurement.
{"property": "binding of a point defect to a dislocation", "host": "Nb", "host_structure": "bcc", "dislocation": "1/2⟨111⟩ edge dislocation", "burgers_vector": "1/2⟨111⟩, 2.83 Å long", "line": "⟨112⟩", "glide_plane": "{110}", "defect": "V in place of Nb", "series": ["Substitutes for Nb, and its vacancy, at the 1/2⟨111⟩ edge dislocation in Nb, by defect", "V in place of Nb at the dislocations of Nb, by dislocation", "Substitutional V at the 1/2⟨111⟩ edge dislocation in bcc elements, by host"], "definition": "The defect's energy in the perfect crystal less that at its best place found at the core, each over the same cell without it, so that a positive value means attraction. The defect is defined by the atoms added and removed, and may take any shape.", "cell": "A periodic cell of 414 atoms, 8.0 Å long along the line, has two straight dislocations of opposite sign. Each lies 20 Å from the nearest other, and the cell was strained to cancel its mean normal stresses across the line, which leaves shear stresses of up to 0.2 GPa. One dislocation takes the defect.", "method": "Plane-wave PAW DFT in our DFT code, at 0 K, with no vibrations or spin–orbit coupling. Every run has a cutoff of 330 eV (the middle of its fade, and below the program's default for many elements) and Gaussian smearing of 0.25 eV. PBEsol relaxed the structures, at its own lattice. The values in r²SCAN and RPBE are single points on those, scaled to each one's own volume. Each supercell's energy follows our DFT code's search for lower electronic states, magnetic ones included. The reference is a perfect supercell of 216 atoms with the same length along the line. Forces are under 0.02 eV/Å, with the atoms over 11 Å across the line from the defect held, on a 1×1×2 k-mesh that is shifted by a quarter step. Half-shifted meshes of 2×2×8 and 3×3×8 in the two cells, run from the same moments with no new search, change PBEsol's binding by +0.01 eV, which is added to each method's value. They also decide between places within 0.08 eV.", "search": "At the core the learned potential PET-OMat made 47 relaxations, from unlike sites and from random leaps. DFT relaxed 6 structures: the lowest of those and some sites picked for their strain or bonding. The perfect crystal was searched likewise, with 1 in DFT.", "known_errors": "This kind of calculation narrowly missed its check against measurements. r²SCAN gave 9 of 13 bindings within a factor of 1.5 (median error 18%), while H in Al, N in Fe, O in Ta and Ag in Al were 36 to 70% too weak. Differences between like cases had 13 of 16 signs right, but a median error of 53%, where 50% was allowed. That covers only the hosts Al, Fe, Ni, Cu, Ag, Ta and W. In a test with embedded-atom potentials, this cell bound a vacancy 8% more strongly in W and 2% more strongly in Fe than a cell over twice as wide. In 5 DFT repeats, a line at least half as long again changed the binding by 0.015 eV (3%) on average. In 11 random cases, a search twice as wide and from another seed changed none by over 0.03 eV (3%). On nine bindings in Al, Cu, Mo and W, eight of them in smaller cells, r²SCAN in VASP differed by 0.012 eV (2%) on average, and by at most 0.035 eV (9%). On 27 in Al, Nb and Ta it differed by 0.029 eV (4%) on average, and most for Fe, whose moments differed too: by 0.12 eV (14%) in Ta, and by 0.23 eV in Nb, where our DFT code found no binding. In 58 tests of r²SCAN, PBEsol and RPBE on small cells, these settings gave forces within 0.5% of those at 600 eV with the default cores.", "doubts": ["Some of these results are doubtful; see the notes after them."], "binding_energy_eV": {"PBEsol": 0.48, "r²SCAN": 0.39, "RPBE": 0.43}, "agreement": "All find attraction. They span 0.09 eV, or 21% of their mean size.", "by_place": {"about": "PBEsol's binding at each unlike place that it relaxed, on the relaxations' mesh, plus the finer meshes' change of the best place's binding. So the other rows can be 0.1 eV off.", "columns": ["x from the core's middle (Å)", "y", "the clean site's volume (% over the crystal's)", "nearest atoms", "binding (eV)"], "rows": [[-0.1, -0.8, -3.1, "8 Nb at 2.44–2.88 Å", 0.48], [0.8, -0.8, -3.5, "9 Nb at 2.45–3.01 Å", 0.47], [-1.0, -0.8, -3.5, "9 Nb at 2.45–3.01 Å", 0.46], [-1.9, -0.7, -3.3, "9 Nb at 2.45–3.02 Å", 0.42], [13.4, 0.0, 0.1, "14 Nb at 2.77–3.27 Å", -0.01, "between the dislocations"], [0.4, 1.9, 12.2, "11 Nb at 2.66–3.31 Å", -0.26]]}, "structures_in_PBEsol": {"about": "Of the main states. Atoms are given in Å from the guest, with z along the line, and at the core y normal to {110}. The crystal's nearest neighbours are 2.83 Å apart. A Löwdin charge depends on its basis, and suits only a comparison of the two places.", "clean_core": {"atoms_unlike_the_crystal's_by_common_neighbour_analysis_in_8.02_ang_of_line": {"other": 13}}, "at_the_core": {"ang_from_the_core's_middle": 0.8, "side": "the extra half-plane's (compressed)", "clean_site's_Voronoi_volume_percent_over_the_crystal's": -3.1, "nearest_atoms": "8 Nb at 2.44–2.88 Å", "ang_off_its_site": 0.13, "host_atoms_that_moved_over_0.3_bonds": 0, "Lowdin_charge_e": 0.33, "moment_added_to_the_cell_muB": 0.0, "atoms": ["V 0.00 0.00 0.00", "Nb 2.43 0.26 0.10", "Nb -2.42 0.28 -0.08", "Nb 0.88 -2.25 -1.32", "Nb -0.90 -2.24 1.33", "Nb -0.83 0.10 -2.72", "Nb 0.83 0.09 2.73", "Nb 0.46 2.50 1.33", "Nb -0.50 2.51 -1.32", "Nb 1.67 0.17 -2.54", "Nb -1.68 0.19 2.55", "Nb -1.80 -2.21 -1.32", "Nb 1.79 -2.23 1.33", "Nb 2.70 2.69 -1.28", "Nb -2.73 2.72 1.30"]}, "in_the_perfect_crystal": {"nearest_atoms": "14 Nb at 2.79–3.25 Å", "ang_off_its_site": 0.0, "host_atoms_that_moved_over_0.3_bonds": 0, "Lowdin_charge_e": 0.37, "moment_added_to_the_cell_muB": 0.0, "atoms": ["V 0.00 0.00 0.00", "Nb -0.93 -2.27 1.31", "Nb 0.93 -2.27 -1.32", "Nb -0.93 2.28 1.32", "Nb 0.93 2.28 -1.31", "Nb -2.79 0.00 -0.01", "Nb 2.79 0.00 0.01", "Nb 0.93 0.00 2.65", "Nb -0.93 0.00 -2.65", "Nb -1.87 0.00 2.65", "Nb 1.87 0.00 -2.65", "Nb 1.87 -2.29 1.33", "Nb -1.87 -2.29 -1.33", "Nb -1.87 2.29 -1.33", "Nb 1.87 2.29 1.33"]}}, "notes_on_the_results": {"doubts": ["The defect's moment in the perfect crystal is 1.6 μB in r²SCAN, but its structure was relaxed with 0.0."]}, "run_times": ["PBEsol relaxation of the host alone in the dipole's cell, with a search for lower electronic states, in our DFT code (414 atoms): 116 s on one H200.", "a search of a defect's sites and shapes, with the learned potential PET-OMat, 2 runs (216 to 414 atoms): 59 to 61 s each on 16 vCPUs (AMD EPYC, Intel Xeon).", "PBEsol relaxation of the defect in the dipole's cell, with a search for lower electronic states, in our DFT code, 6 runs (414 atoms): 95 to 103 s each on one H100.", "PBEsol single point of the host alone in the dipole's cell, on a finer mesh, in our DFT code (414 atoms): 38 s on one H200.", "PBEsol single point of the defect in the dipole's cell, on a finer mesh, in our DFT code, 3 runs (414 atoms): 36 to 38 s each on one H100.", "r²SCAN single point of the defect in the dipole's cell, with a search for lower electronic states, in our DFT code (414 atoms): 165 s on one H100.", "r²SCAN single point of the host alone in the dipole's cell, with a search for lower electronic states, in our DFT code (414 atoms): 129 s on one H200.", "RPBE single point of the defect in the dipole's cell, with a search for lower electronic states, in our DFT code (414 atoms): 84 s on one H100.", "RPBE single point of the host alone in the dipole's cell, with a search for lower electronic states, in our DFT code (414 atoms): 71 s on one H200.", "PBEsol relaxation of the host alone in the perfect supercell, with a search for lower electronic states, in our DFT code (216 atoms): 700 s on 16 vCPUs (AMD EPYC).", "PBEsol relaxation of the defect in the perfect supercell, with a search for lower electronic states, in our DFT code (216 atoms): 31 s on one H100.", "PBEsol single point of the host alone in the perfect supercell, on a finer mesh, in our DFT code (216 atoms): 21 s on one H100.", "PBEsol single point of the defect in the perfect supercell, on a finer mesh, in our DFT code (216 atoms): 23 s on one H100.", "r²SCAN single point of the defect in the perfect supercell, with a search for lower electronic states, in our DFT code (216 atoms): 43 s on one H100.", "r²SCAN single point of the host alone in the perfect supercell, with a search for lower electronic states, in our DFT code (216 atoms): 1,502 s on 16 vCPUs (AMD EPYC).", "RPBE single point of the defect in the perfect supercell, with a search for lower electronic states, in our DFT code (216 atoms): 33 s on one H100.", "RPBE single point of the host alone in the perfect supercell, with a search for lower electronic states, in our DFT code (216 atoms): 779 s on 16 vCPUs (AMD EPYC)."]}